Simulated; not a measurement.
{"material": "amorphous Ge₃₆Sb₁₉Te₄₅", "family": "chalcogenide glasses", "design": {"Ge": 36, "As": 0, "Sb": 19, "Si": 0, "Ga": 0, "chalcogens": {"Te": 100}}, "nominal_atomic_percent": {"Ge": 36, "Sb": 19, "Te": 45.0}, "method": "One small cell of this glass, which a learned potential quenched from the melt. r²SCAN-D3 in the DFT code relaxed the atoms without spin, in a cell whose volume the potential had set, and HSE06 was run on the result. A gap lies between a cell's highest filled and lowest empty levels at Γ. The gap without tail states leaves about four orbitals per hundred atoms out of each band. The formation energy is from the elements' crystals, with no correction. The quench is many orders of magnitude faster than any real melt's, and the glass has no hydrogen or pores, so a deposited film may be denser or lighter. This composition may crystallise or unmix when it is really melted. In tests r²SCAN-D3 lowered the potential's resting cells by 20 to 75 meV/atom, so the potential's structures are approximate.", "check_against_measurements": "None of these values has been checked against measurements.", "atoms_in_the_cell": {"Ge": 29, "Sb": 16, "Te": 37}, "shows_crystalline_order": false, "formation_energy_ev_per_atom": 0.068, "r2scan_gap_ev": 0.319, "r2scan_gap_without_tail_states_ev": 0.817, "hse06_gap_ev": 0.441, "hse06_gap_without_tail_states_ev": 1.042, "relaxation": {"converged": true, "steps": 12, "energy_change_ev": -1.782, "largest_force_left_ev_per_angstrom": 0.048}, "structure_from_the_learned_potential": {"cubic_cell_side_angstrom": 13.742, "positions_angstrom": {"Ge": [[2.627, 10.502, 4.112], [9.344, 13.269, 5.474], [10.513, 6.886, 11.976], [5.115, 4.326, 6.901], [5.013, 8.034, 13.11], [2.307, 3.22, 4.952], [0.909, 13.486, 9.901], [4.086, 11.749, 1.003], [4.466, 7.643, 10.591], [12.633, 1.462, 5.313], [10.181, 12.908, 3.187], [12.859, 5.99, 3.843], [1.546, 4.557, 9.894], [11.064, 7.43, 0.62], [3.7, 3.814, 10.989], [7.108, 4.56, 12.919], [9.84, 3.504, 3.597], [4.322, 1.303, 10.851], [10.346, 7.265, 7.47], [5.78, 12.181, 4.524], [2.486, 11.458, 8.933], [1.774, 11.531, 1.982], [10.015, 9.045, 2.264], [1.455, 2.975, 0.038], [1.392, 0.82, 5.17], [8.402, 13.023, 1.505], [9.854, 2.888, 7.615], [1.728, 8.011, 7.744], [12.661, 7.433, 10.702]], "Sb": [[6.426, 0.34, 7.794], [5.114, 10.056, 2.885], [8.011, 5.881, 4.726], [8.51, 8.485, 11.182], [8.922, 13.217, 11.06], [9.476, 1.028, 13.463], [13.404, 10.793, 0.425], [12.576, 10.144, 10.236], [7.872, 10.41, 1.112], [11.928, 2.66, 9.898], [11.841, 13.543, 10.564], [3.264, 8.145, 1.46], [4.335, 0.688, 1.144], [6.568, 0.628, 2.995], [1.355, 8.269, 4.896], [3.507, 6.557, 3.909]], "Te": [[2.476, 5.107, 6.963], [5.157, 12.544, 9.864], [11.392, 5.048, 1.702], [7.328, 7.105, 0.274], [9.755, 9.519, 8.738], [10.101, 7.804, 4.764], [9.626, 4.426, 11.785], [1.486, 10.626, 11.459], [8.494, 5.365, 7.56], [4.12, 1.961, 7.837], [11.389, 13.579, 7.046], [2.104, 0.593, 12.174], [7.985, 1.904, 9.634], [12.631, 6.293, 8.332], [6.178, 1.257, 12.795], [12.052, 4.04, 5.732], [5.831, 7.705, 5.265], [1.81, 7.184, 10.699], [3.415, 12.35, 5.866], [7.702, 11.33, 6.118], [5.377, 10.667, 12.684], [1.393, 0.361, 2.526], [9.865, 10.483, 12.694], [3.631, 4.573, 13.482], [4.159, 9.155, 8.295], [13.472, 4.138, 11.978], [0.114, 10.379, 7.709], [0.582, 2.024, 8.451], [11.547, 1.389, 2.836], [4.848, 3.371, 4.272], [8.209, 1.944, 5.532], [12.276, 0.228, 13.304], [7.792, 3.233, 1.707], [13.639, 7.993, 0.542], [1.244, 4.498, 2.856], [11.863, 10.853, 3.017], [5.634, 5.31, 10.036]]}}, "structure_relaxed_by_dft": {"cubic_cell_side_angstrom": 13.742, "positions_angstrom": {"Ge": [[2.797, 10.385, 4.029], [9.406, 13.42, 5.426], [10.442, 7.035, 12.013], [5.127, 4.294, 6.448], [4.895, 8.156, 13.082], [2.214, 3.11, 4.718], [0.859, 13.468, 9.956], [4.207, 11.652, 1.13], [4.517, 7.556, 10.639], [12.777, 1.702, 5.188], [10.212, 13.119, 3.101], [12.681, 6.083, 3.871], [1.737, 4.346, 9.712], [10.84, 7.65, 0.706], [3.813, 3.716, 11.025], [7.09, 4.573, 12.784], [9.585, 3.678, 3.557], [4.439, 1.228, 10.963], [10.546, 7.158, 7.506], [5.988, 11.932, 4.377], [2.346, 11.381, 9.459], [1.885, 11.522, 1.999], [9.792, 9.247, 2.395], [1.293, 2.635, 13.735], [1.419, 0.732, 5.247], [8.427, 13.145, 1.421], [9.878, 3.095, 7.537], [2.117, 8.058, 7.768], [12.779, 7.342, 11.171]], "Sb": [[6.393, 0.484, 7.622], [5.09, 9.713, 2.816], [7.936, 6.191, 4.802], [8.422, 8.489, 11.064], [8.818, 13.236, 10.841], [9.419, 1.08, 13.222], [13.475, 10.892, 0.46], [12.625, 9.978, 10.471], [7.823, 10.581, 0.972], [11.977, 2.642, 9.893], [11.869, 13.477, 10.624], [3.057, 8.04, 1.316], [4.409, 0.586, 1.194], [6.614, 0.674, 2.989], [1.429, 8.345, 4.925], [3.338, 6.471, 3.838]], "Te": [[2.449, 5.029, 6.59], [5.074, 12.724, 9.66], [11.145, 5.243, 1.753], [7.191, 7.119, 0.145], [9.916, 9.442, 8.756], [10.088, 8.061, 4.857], [9.658, 4.549, 11.855], [1.532, 10.272, 11.817], [8.407, 5.475, 7.584], [4.145, 2.126, 7.71], [11.518, 0.019, 6.882], [2.17, 0.411, 12.23], [7.928, 2.006, 9.502], [12.582, 6.154, 8.829], [6.233, 0.658, 12.811], [12.106, 4.185, 5.842], [5.717, 7.775, 5.443], [1.957, 6.946, 10.551], [3.772, 12.057, 5.835], [7.978, 11.368, 6.095], [5.139, 10.756, 12.571], [1.239, 0.282, 2.579], [9.595, 10.641, 12.519], [3.596, 4.11, 13.595], [4.452, 9.368, 8.585], [13.65, 4.032, 11.771], [0.285, 10.09, 7.999], [0.609, 1.912, 8.428], [11.483, 1.649, 2.806], [4.683, 3.336, 3.879], [8.214, 2.125, 5.591], [12.208, 0.27, 13.357], [7.637, 3.24, 1.788], [13.485, 8.086, 0.954], [1.115, 4.662, 2.823], [11.766, 10.979, 3.032], [5.79, 5.263, 10.163]]}}, "run_times": ["a learned potential's quench at 0.5 K/ps in LAMMPS, 4 melts to a run, 4 runs (400 atoms): 6,710 to 6,941 s each on 4 vCPUs (AMD EPYC).", "a learned potential's quench of 6 small cells in LAMMPS (83 atoms): 172 s on 4 vCPUs (AMD EPYC).", "r²SCAN-D3 relaxation, 6 runs (77 to 83 atoms): 175 to 499 s each on 16 vCPUs (Intel Xeon).", "r²SCAN-D3 single point, 6 runs (77 to 83 atoms): 14 to 25 s each on 16 vCPUs (Intel Xeon).", "HSE06 single point, 6 runs (77 to 83 atoms): 44 to 78 s each on 16 vCPUs (Intel Xeon)."]}